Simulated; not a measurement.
{"formula": "Cs2USe3", "space_group": "C2/m", "property": "orbital make-up of the electronic states", "method": {"name": "r²SCAN+rVV10, with Löwdin's projections of the states", "program": "our DFT code", "known_error": "In our tests on 61 crystals, our DFT code and VASP agreed within 0.05 eV on a centre and 1 point on a share nine times in ten, but another choice of orbitals often changes a share by 10 to 60% of itself, and typically moves a centre by 0.1 eV, or by 0.3 for an early metal's d and 0.7 for a metal's p."}, "notes": ["Our DFT code projects the states on free atoms' orbitals, made orthogonal by Löwdin's method, and our own script averages over energy, so counts and shares are approximate.", "A shell's centre is the mean energy of the middle 80% of its filled states, over all its element's atoms, and its marks are the means around their 10% and 90% points. Its count includes its share of the bonds, so a formally empty shell has one too.", "Energies are from the valence-band top, and states are counted down to −12 eV, or −17 for Cs 5p, U 6d and Se 4p. A shell may have gaps between its marks, so its centre is a mean and needn't be a level. Weight in a distant band can pull a mark far out, and the centre too.", "In reality the 5f states of U are much changed by spin–orbit coupling and by correlation, which are left out, so their figures are only a rough guide.", "The shares of the highest filled and the lowest empty state are means over any states that are degenerate with them. Those within 0.3 eV can differ, since a flatter band nearby can outweigh that state.", "The rest of the states lies in shells that aren't named, such as most elements' outer s, or in no orbital, as between the atoms. Most metals' empty p shells aren't projected on, so their neighbours' counts and shares take in part of that weight.", "The empty d shell of Cs isn't projected on, so the other atoms' shares take in part of that weight.", "The d shell of U is wide enough to take in part of the neighbours' states, so its weight in the filled states can be too high.", "These states are calculated without spin–orbit coupling, which would split Cs 5p and Se 4p.", "The remaining notes are on the crystal's structure and ground state.", "A partly filled 5f shell has several states in r²SCAN, and a calculation can end in one that is up to 0.1 eV per atom above the lowest, with another gap and another ranking of the magnetic orders.", "The ground state's moments on uranium are the spins alone, without the orbital moments that spin–orbit coupling brings. The real moments on uranium, and their order, may be quite different, or they may vanish.", "r²SCAN puts the filled 5f levels of uranium too high and the empty ones too low, so the real gap may be much wider than r²SCAN's.", "r²SCAN+rVV10 can choose the wrong magnetic order, or give one to a crystal that really has none."], "values": {"filled_shells": {"Cs 5p": {"electrons_per_atom": 6.0, "centre_eV": -8.67, "lower_mark_eV": -9.2, "upper_mark_eV": -8.0}, "U 6d": {"electrons_per_atom": 2.3, "centre_eV": null, "lower_mark_eV": null, "upper_mark_eV": -1.6}, "U 5f": {"electrons_per_atom": 2.9, "centre_eV": -0.62, "lower_mark_eV": -1.8, "upper_mark_eV": 0.0}, "Se 4p": {"electrons_per_atom": 4.8, "centre_eV": -1.92, "lower_mark_eV": -3.0, "upper_mark_eV": -1.1}}, "shares_within_0.3_eV_of_the_valence_band_top_percent": {"U 5f": 80, "Se 4p": 17, "U 6d": 1, "the rest": 2}, "shares_within_0.3_eV_of_the_conduction_band_bottom_percent": {"U 5f": 84, "Se 4p": 10, "U 6d": 3, "the rest": 3}, "shares_of_the_highest_filled_state_percent": {"U 5f": 73, "Se 4p": 25, "the rest": 2}, "shares_of_the_lowest_empty_state_percent": {"U 5f": 85, "Se 4p": 6, "U 6d": 6, "the rest": 3}}, "structure": {"cell": {"a": 7.761, "b": 13.379, "c": 8.752, "beta": 107.41}, "sites": [["Cs", "2a", 0, 0, 0], ["Cs", "2d", 0, 0.5, 0.5], ["Cs", "4g", 0, 0.3531, 0], ["U", "4h", 0, 0.1681, 0.5], ["Se", "4i", 0.1723, 0, 0.6898], ["Se", "8j", 0.2342, 0.1975, 0.3016]], "relaxed_in": "r²SCAN+rVV10", "starting_structure": "a guess, made by putting other elements into another crystal's structure, and relaxing or resizing it with learned potentials"}, "ground_state": {"method": "r²SCAN+rVV10", "program": "our DFT code", "energy_above_hull_meV_per_atom": 0, "magnetic_order": "antiferromagnetic"}, "notes_on_the_results": {"notes": ["Part of U 6d lies far down, among the s bands, which pull its lower mark down to −12.1 eV, and can pull its centre too, which comes out at −3.67 eV, so neither is given as a value.", "The highest energy at which Cs 5p holds most of the states is −7.96 eV, and the next band begins 4.50 eV above that."]}, "run_times": {"this_property": ["Our DFT code, r²SCAN+rVV10 single point with density of states (12 atoms, 100 k-points, 567-point k-mesh for the density of states, spin-polarised): 12 min on 16 vCPUs (Intel Xeon)."]}}